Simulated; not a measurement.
{"formula": "Ni15In4Si", "space_group": "P4/mmm", "property": "Bader charges", "method": {"name": "r²SCAN, with Bader's analysis of the density", "program": "our DFT code", "known_error": "In our tests on over 100 crystals, our DFT code's and VASP's mean charges of an element differed by 0.01 e in the median, and by about 0.3 e at most, in perchlorates, where our DFT code's match a calculation with all the electrons."}, "notes": ["Sites are numbered by element in the order of the structure's list, and are given only where an element's atoms differ by 0.05 e or more.", "A Bader charge is not an oxidation state: in a salt it's usually smaller, and in an alloy it also counts how the atoms share the space.", "Our own script averages the atoms' charges, and gives any maximum of the density on a bond between two like atoms of a non-metal or metalloid to those atoms.", "Electrons between the atoms, as in an electride, count as an atom's unless the density has a maximum there."], "caution": "The crystal's structure or ground state is in some doubt; see the notes after the results.", "structure": {"cell": {"a": 3.666, "c": 18.147}, "sites": [["Ni", "1a", 0, 0, 0], ["Ni", "2e", 0, 0.5, 0.5], ["Ni", "2g", 0, 0, 0.1904], ["Ni", "2g", 0, 0, 0.3969], ["Ni", "4i", 0, 0.5, 0.0858], ["Ni", "4i", 0, 0.5, 0.2942], ["In", "2h", 0.5, 0.5, 0.1912], ["In", "2h", 0.5, 0.5, 0.3969], ["Si", "1c", 0.5, 0.5, 0]], "relaxed_in": "r²SCAN", "starting_structure": "a guess, made by putting other elements into a known structure and scaling its cell"}, "values": {"mean_charges_e": {"Ni": -0.18, "In": 0.55, "Si": 0.45}, "charges_of_unlike_sites_e": {"Ni1": -0.04, "Ni2": -0.18, "Ni3": -0.19, "Ni4": -0.19, "Ni5": -0.2, "Ni6": -0.18}, "mean_basin_volumes_Å3": {"Ni": 11.8, "In": 14.0, "Si": 10.9}}, "ground_state": {"method": "r²SCAN", "program": "our DFT code", "energy_above_hull_meV_per_atom": 62, "magnetic_order": "ferromagnetic", "kind_of_order_is_decided_in_this_method": false}, "notes_on_the_results": {"notes": ["The remaining notes are on the crystal's structure and ground state.", "The magnetic order is undecided, since the lowest states are too close to rank with confidence. DFT often gives a metal weak moments that the real one lacks, so this one's may not be real."]}, "run_times": {"this_property": ["Our DFT code, r²SCAN single point with Bader charges (20 atoms, 900 k-points, spin-polarised): 2.7 min on 16 vCPUs (Intel Xeon)."]}}